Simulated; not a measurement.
{"property": "migration barrier, by several methods", "host": "InGaAs2", "host_structure": "ordered zinc-blende", "defect": "interstitial Al", "charge": 3, "unpaired_electrons": 0, "definition": "The highest point of the lowest path that was found on which the guest can travel without end in at least one direction, counted from the defect's lowest form (a form is a relaxed local minimum), at a fixed charge and spin. As for diffusion in equilibrium, the path needn't pass through that form, though a guest that starts there has to get out of it first. The guest may take a host atom's site while that atom stays beside it (within 3.3 Å for the lowest form, unless the path has a lower one, and about 4.7 Å on the way, or 0.3 Å more in the larger cell). It leaves out the energy to form the defect, and any trapping at others. That path is r²SCAN's, for travel within the (0 0 1) plane. A rough first look in r²SCAN tried the charges +3 and +1. This one was taken as the lowest of those over part of the gap. It needn't be the stable one at a given Fermi level.", "in_every_method": "The structures are r²SCAN's, in fixed supercells on the host's r²SCAN lattice, and the other methods' values are at those. A method shares the doubts of those that it builds on. There is no zero-point, thermal or spin–orbit term, and the two functionals have no added dispersion term. The values are for supercells with no spin polarisation, and a state with opposite moments on two parts of the defect can be lower. A charged cell has a uniform background, and no correction, which would nearly cancel in a barrier.", "check_against_measurements": "The measured barriers were of guests and vacancies, mostly in silicon, all under 2.1 eV, and none of a halogen. RPA+ and CCSD(T) came no nearer than r²SCAN. The search can miss a lower form or path, which no later method would mend, and a measured barrier can include trapping or be along a harder direction.", "methods": [{"method": "r²SCAN", "program": "dft", "how": "Plane-wave PAW DFT, on the host's r²SCAN lattice, with the supercell fixed and all atoms free. Forms were relaxed from many starts and joined by climbing-image elastic bands, in r²SCAN at 420 eV, in 64 sites with 2×2×2 k-points. The search then went on from its low forms and hops in 144 sites with one mean-value k-point. In all it took 82 relaxations and 41 bands in r²SCAN. r²SCAN's barrier is from single points on the deciding structures, at 520 eV with 2×2×2 k-points. Those runs were made earlier, and aren't among the times below.", "known_error": "It missed 20 measured barriers in covalent semiconductors by 0.11 eV on average (at worst 0.75 too low).", "barrier_eV": 1.18}, {"method": "HSE06", "program": "dft", "how": "r²SCAN's value, plus the change from r²SCAN to HSE06 in self-consistent single points, in 64 sites at 520 eV with 2×2×2 k-points.", "known_error": "It missed 20 measured barriers in covalent semiconductors by 0.14 eV on average (at worst 0.76 too low).", "barrier_eV": 1.22}, {"method": "RPA+ on r²SCAN's orbitals", "program": "dft", "how": "r²SCAN's value, plus the change from r²SCAN to exact exchange with random-phase correlation and a local short-range correction, evaluated once on r²SCAN's orbitals. That is for the whole cell of 64 sites at 500 eV, without the cores' correlation, at the one k-point (½, ½, 0).", "known_error": "It missed 19 measured barriers in covalent semiconductors by 0.11 eV on average (at worst 0.78 too low). Another k-point moved its change by up to 0.24 eV in a test with a small gap, and by 0.03 or less in four others.", "barrier_eV": 1.2, "each_run_with_its_scf": ["34.7 minutes on 32 vCPUs, with 27 GiB", "39.8 minutes on 32 vCPUs, with 27 GiB"]}, {"method": "RPA+ on HSE06's orbitals", "program": "dft", "how": "HSE06's value, plus the change from HSE06 to exact exchange with random-phase correlation and a local short-range correction, evaluated once on HSE06's orbitals. That is for the whole cell of 64 sites at 500 eV, without the cores' correlation, at the one k-point (½, ½, 0).", "known_error": "It missed 20 measured barriers in covalent semiconductors by 0.11 eV on average (at worst 0.77 too low). Other k-points moved its change by up to 0.05 eV in five hops in Si and Ge.", "doubts": ["Some of these results are doubtful; see the notes after them."], "barrier_eV": 1.2, "each_run_with_its_scf": ["38.5 minutes on 60 vCPUs, with 48 GiB", "34.7 minutes on 60 vCPUs, with 48 GiB"], "notes_on_the_results": {"doubts": ["The program warned of gap_may_close, as given below."]}}, {"method": "CCSD(T) embedded in RPA+", "program": "dft", "how": "The value in RPA+ on HSE06's orbitals, plus the change when coupled cluster with singles, doubles and perturbative triples replaces it for 92 electrons on and around 1 Al, 4 As and 2 Ga, in the same cell and at the same k-point. It keeps about 8 to 11 virtual natural orbitals for each occupied one, with an MP2 correction for more. The rest of the crystal stays in RPA+.", "known_error": "It missed 20 measured barriers in covalent semiconductors by 0.11 eV on average (at worst 0.73 too low). A larger region or more virtual orbitals moved it by up to 0.03 eV in five simple closed-shell hops.", "doubts": ["Some of these results are doubtful; see the notes after them."], "barrier_eV": 1.12, "each_run_with_its_scf_and_rpa": ["210.2 minutes on 60 vCPUs, with 70 GiB", "238.9 minutes on 60 vCPUs, with 70 GiB"], "notes_on_the_results": {"doubts": ["The region's orbitals weren't clearly set apart from the rest in both structures, so the two regions may not be alike.", "The program warned of gap_may_close, as given below."]}}], "warnings_in_those_runs": {"gap_may_close": "In an SCF for embedding: The band gap may be spurious or overestimated because this calculation uses exact exchange with too few k-points.", "correlation_precision": "With these settings, the correlated method runs partly below double precision."}, "structures": {"about": "r²SCAN's places in the smaller cell, in Å, of the atoms near the change, at the minimum and then at the saddle, where like atoms are paired by nearness. The saddle needn't lie beside the minimum, so the arrows needn't show a single hop, and an atom's periodic image may be nearer to the guest than the place that is shown. A star marks CCSD(T)'s region.", "unit_cell_ang": [[4.153, 0.0, 0.0], [0.0, 4.153, 0.0], [0.0, 0.0, 5.924]], "supercell_ang": [[0.0, 0.0, 11.847], [8.305, 8.305, 5.924], [-8.305, 8.305, -5.924]], "atoms": ["Al* 0.00 0.00 0.00 → -2.06 0.00 -1.17", "As* -2.07 0.00 1.35 → -2.08 0.00 1.37", "As* 0.00 -2.08 -1.35 → -0.07 -2.04 -1.34", "As* 0.00 2.08 -1.35 → -0.07 2.04 -1.34", "As* 2.08 0.00 1.35 → 2.10 0.00 1.39", "Ga* -2.18 -2.18 0.00 → -2.08 -2.35 0.14", "Ga* -2.18 2.18 0.00 → -2.08 2.35 0.14", "As -4.19 -2.08 -1.38 → -4.09 -2.04 -1.34", "As -4.19 2.08 -1.38 → -4.09 2.04 -1.34", "In 0.00 0.00 -3.12 → 0.10 0.00 -3.13", "In -4.18 0.00 -2.96 → -4.24 0.00 -3.12", "Ga 2.18 -2.18 0.00 → 2.09 -2.04 0.04", "Ga 2.18 2.18 0.00 → 2.09 2.04 0.04", "In 0.00 0.00 3.12 → 0.06 0.00 2.97"]}, "run_times": ["r²SCAN single point, in the DFT code, 2 runs (65 atoms): 44 to 49 s each on 16 vCPUs (AMD EPYC).", "HSE06 single point, in the DFT code, 2 runs (65 atoms): 237 to 247 s each on 16 vCPUs (AMD EPYC).", "RPA+ single point on r²SCAN's orbitals, in the DFT code, 2 runs (65 atoms): 2,086 to 2,390 s each on 32 vCPUs (AMD EPYC).", "RPA+ single point on HSE06's orbitals, in the DFT code, with no result, 2 runs (65 atoms): 1,217 to 1,263 s each on 32 vCPUs (AMD EPYC).", "RPA+ single point on HSE06's orbitals, in the DFT code, 2 runs (65 atoms): 2,082 to 2,309 s each on 60 vCPUs (AMD EPYC).", "CCSD(T) within RPA+ single point on HSE06's orbitals, in the DFT code, 2 runs (65 atoms): 12,611 to 14,336 s each on 60 vCPUs (Intel Xeon)."]}